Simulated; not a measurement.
{"film": "amorphous In–Ga–Zn oxide (In:Ga:Zn = 4:2:3)", "defect": "an oxygen vacancy", "series": "Oxygen vacancies in amorphous In–Ga–Zn oxide (In:Ga:Zn = 4:2:3), from site to site", "method": "Plane-wave PAW DFT in our DFT code, at the one k-point (¼, ¼, ¼) and at the film's own fixed lattice. r²SCAN found the structures, with the middle of a smooth cutoff at 330 eV in the searches and then at 540 eV. HSE06, DD-PBE0 and HISS are single points at those structures, at 510 eV. DD-PBE0 has 1/ε∞ = 0.267 of exact exchange, by the film's calculated ε∞, and HISS is a double range-separated hybrid. An even number of electrons was relaxed without spin, and then tested for a lower magnetic state in r²SCAN, but in the hybrids only at saddles with a narrow gap. \"HSE06, relaxed\" is no single point, but has each structure converged again in HSE06. At each charge DFT relaxed starting structures about the site, and for a full shell that stayed there a learned potential proposed more. The lowest form at the site was taken, which needn't be the lowest in the cell. Where hops were searched, it then settled, step by step, into any lower minimum that it reaches with its electrons kept, either over less than 0.2 eV or, if that minimum is no hop away, by a way no higher than its lowest hop. Values are for the settled form unless they say otherwise. A vacancy lies at that O site of the perfect film which is left over when all O are matched to those by the least movement, so it can move while trapped electrons stay on some of the same metals. An ionised one often settles at another site, and its main level then includes that move. Annealing, which wasn't done, would let an ionised one find lower sites and the glass close up further about it, and so raise its levels. A hop moves an O or H by over 1.5 Å to another site, or changes what an H is bonded to. It keeps any trapped electrons at every minimum and saddle on its way, and in r²SCAN has a barrier back of at least 0.15 eV. Its barrier is r²SCAN's highest saddle over the start, with no zero-point energy or correction for images. Where it has several, those within 0.1 eV of that one were tested too, and some lower ones, as where its prefactor is large. Its rate adds the waiting time over any of them that lengthens the wait by a quarter or more in some method. An untested one may still be the slowest. A rate is along that one way, and counts no time in any minimum but the start. A hop's end may fall further. A single hop may be undone, so these aren't the activation energies of diffusion. Climbing-image nudged elastic bands (NEBs) ran towards the likeliest neighbouring minima. A saddle was sought at each hump, and any that converged was relaxed down both sides, until saddles, or NEBs with no hump, joined the two ends, or a few rounds had run. The lowest hops found are given, with each sort of end in turn. Rates are from harmonic transition-state theory with quantum modes and no thermal expansion, times Skodje and Truhlar's tunnelling factor for a parabolic barrier. A prefactor is one saddle's rate divided by exp(−barrier/kT), so it includes the zero-point energy, which the barrier leaves out. Every method's rate has r²SCAN's prefactor, in which any other mode within 15 cm⁻¹ of zero counts as 15. The modes are the whole cell's, at the lower cutoff. Structures and charges are r²SCAN's. In, Ga and Zn count as bonded to O within 2.65, 2.35 and 2.5 Å, and to H within 2.45, 2.2 and 2.25. A bond to O is broken or made if it passes that by 0.15 Å on both sides. Coordinates are in Å from the O, the vacant site, the H or the middle of two H.", "film's_making": "The film is modelled by 6 cubic, periodic and stoichiometric cells of 168 atoms, with no surface and no hydrogen of their own. A learned potential cooled each from a melt, at 10 K/ps from 1,900 to 700 K, at no pressure. 2 more of this film's cells were dropped for beginning to crystallise. r²SCAN relaxed the cells to zero pressure, though a cube keeps a shear stress of about 1 GPa, and aged them: it put a vacancy (neutral, and +2) or a proton at each O, or a hydride beside each metal atom, relaxed, undid that and relaxed again, and kept any form that was over 0.04 eV lower with no O–O or metal–metal bond. A wider search can still find lower ones. A sputtered or ALD film isn't made so, and its structure may differ.", "known_errors": "At 34 sites r²SCAN's search was repeated with twice the effort and another seed. Of their 50 lowest barriers, 37 stayed within 0.05 eV. The rest moved by a median of 24%, and three several-fold, mostly as the defect began in another form. At the full cutoff and with opposite finite differences, 12 hops' r²SCAN prefactors moved by 0.08 of a decade (root mean square; 20%), but the harmonic approximation itself wasn't tested. Converged again in cells eight times as large, in r²SCAN at the lower cutoff, 61 barriers moved by 0.10 eV (root mean square; 12% of their mean), and most where the defect rearranges the film widely. Nine more had saddles whose filled level lay over r²SCAN's conduction edge or within 0.3 eV of it, and at least four of those ionised. Even with their electrons kept at the defect, the nine fell by 25% on average (17% in HSE06 at those structures), and two by over 75%. At the same structures, 31 r²SCAN barriers differed in VASP by 0.05 eV (root mean square; 6%). Against the RPA at the same structures, 36 barriers of defects with H were on average 12% lower in r²SCAN, and 7 to 8% in HSE06 and DD-PBE0, while HISS's scattered by 12%. For 24 of bare vacancies, the root mean square difference was 5% in HSE06 and DD-PBE0, 10% in r²SCAN and 14% in HISS. ", "lab_check": "We found no measured barrier or rate that is known to be this defect's, so these values are unchecked. Models of films' anneals and transistors' drift that were built on like calculations have missed their tests against measurements.", "cell": {"atoms": "In32 Ga16 Zn24 O96", "side_Å": 12.96, "film's_density_g/cm³": 6.04}, "site": "cell 4, site 132 (In3Zn), an O that was chosen at random, apart from its cell's others", "charges": [{"charge": "+2", "start": {"vacant_O_site_in_the_perfect_film,_which_isn't_the_chosen_one": {"its_metals_(and_how_many_O_each_has)": "Zn at 1.98 Å (5 O), Zn at 2.10 Å (5 O), In at 2.13 Å (5 O), In at 2.13 Å (6 O)", "Bader_charge_e": -1.27, "electron's_potential_energy_over_the_mean_at_O_eV": 0.48}}, "search": "18 relaxations at neighbouring places, 44 NEBs and 46 saddles", "hops": [{"hop": "the vacancy moves", "saddles_on_the_way": 1, "film's_change": {"furthest_move": "O by 2.49 Å", "move_over_0.5_Å": "2 O", "bonds_broken": "4 In–O, 1 Ga–O and 1 Zn–O", "bonds_made": "3 In–O and 2 Zn–O"}, "saddle": {"its_unstable_mode_moves_most": "O", "moving_O's_metals": "Zn at 2.00 Å (4 O), Zn at 2.01 Å (4 O), In at 2.54 Å (6 O)", "atoms_within_3.5_Å_of_the_moving_O_xyz": "O 0.00 0.00 0.00; Zn 0.74 1.85 -0.25; Zn 1.39 -0.97 -1.07; Zn -0.89 0.71 -2.26; In -1.05 -2.28 0.40; In 1.01 -0.68 2.47; O 0.95 -2.65 -0.08; O 1.08 0.06 -2.68; O 2.67 -0.27 1.24; O -0.34 2.54 -1.76; O -0.81 -1.81 2.54; O -2.89 -1.22 0.82; O -0.39 0.92 3.14; In -2.16 -0.10 2.55; O -2.02 2.45 1.19; O 2.73 1.99 -0.82; O -2.74 1.26 -1.76", "imaginary_wavenumber_cm⁻¹": 123}, "end": {"metals_about_the_emptied_site": "In2Ga2"}, "end_over_the_start_eV": {"r²SCAN": -0.32, "HSE06": -0.38, "DD-PBE0": -0.39, "HISS": -0.49, "HSE06, relaxed": -0.37}, "barrier_eV": {"r²SCAN": 0.29, "HSE06": 0.32, "DD-PBE0": 0.32, "HISS": 0.34, "HSE06, relaxed": 0.33}, "barrier's_range_across_methods": {"eV": 0.06, "percent_of_their_mean": 18}, "zero-point_change_eV": -0.04, "rates": {"100 °C": {"prefactor_THz": 72.0, "log10_of_the_rate_per_second": {"r²SCAN": 10.0, "HSE06": 9.6, "DD-PBE0": 9.5, "HISS": 9.2, "HSE06, relaxed": 9.4}, "range_in_decades": 0.8}, "250 °C": {"prefactor_THz": 67.0, "log10_of_the_rate_per_second": {"r²SCAN": 11.1, "HSE06": 10.8, "DD-PBE0": 10.7, "HISS": 10.5, "HSE06, relaxed": 10.7}, "range_in_decades": 0.5}, "400 °C": {"prefactor_THz": 66.0, "log10_of_the_rate_per_second": {"r²SCAN": 11.7, "HSE06": 11.4, "DD-PBE0": 11.4, "HISS": 11.3, "HSE06, relaxed": 11.4}, "range_in_decades": 0.4}}}, {"hop": "the vacancy moves", "saddles_on_the_way": 2, "film's_change": {"furthest_move": "O by 2.37 Å", "move_over_0.5_Å": "3 O and 1 In", "bonds_broken": "1 In–O and 1 Ga–O", "bonds_made": "2 In–O and 1 Zn–O"}, "saddle": {"its_unstable_mode_moves_most": "O", "moving_O's_metals": "Zn at 1.93 Å (4 O), In at 2.01 Å (5 O), In at 2.19 Å (5 O)", "atoms_within_3.5_Å_of_the_moving_O_xyz": "O 0.00 0.00 0.00; Zn 1.30 1.42 -0.03; In -0.98 0.17 1.74; In -1.46 -0.72 -1.46; O -0.76 -2.36 -0.29; Ga 1.03 -2.41 0.19; O 0.40 2.39 1.50; O -0.01 -0.30 -2.96; O 0.95 2.48 -1.62; O 3.12 0.72 0.10; O -3.07 0.68 -1.28; O 2.72 -1.86 0.89; O 1.84 -2.50 -1.53", "imaginary_wavenumber_cm⁻¹": 90}, "end": {"metals_about_the_emptied_site": "In2GaZn"}, "end_over_the_start_eV": {"r²SCAN": -0.4, "HSE06": -0.32, "DD-PBE0": -0.32, "HISS": -0.31, "HSE06, relaxed": -0.32}, "barrier_eV": {"r²SCAN": 0.32, "HSE06": 0.34, "DD-PBE0": 0.35, "HISS": 0.38, "HSE06, relaxed": 0.34}, "barrier's_range_across_methods": {"eV": 0.06, "percent_of_their_mean": 17}, "zero-point_change_eV": 0.01, "other_saddles_that_slow_it": [{"over_r²SCAN's_highest_eV": {"r²SCAN": -0.08, "HSE06": -0.14, "DD-PBE0": -0.15, "HISS": -0.19}, "imaginary_wavenumber_cm⁻¹": 53, "zero-point_change_eV": 0.01, "prefactor_THz": {"100 °C": 1.4, "250 °C": 1.6, "400 °C": 1.6}}], "rates": {"100 °C": {"prefactor_THz": 3.3, "log10_of_the_rate_per_second": {"r²SCAN": 8.2, "HSE06": 7.9, "DD-PBE0": 7.8, "HISS": 7.4, "HSE06, relaxed": 7.9}, "range_in_decades": 0.7}, "250 °C": {"prefactor_THz": 3.6, "log10_of_the_rate_per_second": {"r²SCAN": 9.4, "HSE06": 9.2, "DD-PBE0": 9.2, "HISS": 8.9, "HSE06, relaxed": 9.2}, "range_in_decades": 0.4}, "400 °C": {"prefactor_THz": 3.7, "log10_of_the_rate_per_second": {"r²SCAN": 10.0, "HSE06": 9.9, "DD-PBE0": 9.9, "HISS": 9.7, "HSE06, relaxed": 9.9}, "range_in_decades": 0.3}}, "notes": ["Its rates count the other saddle given too, while the barrier and the prefactor beside them are those of r²SCAN's highest alone. A height over it is from single points at both saddles, as the search left them, with spin tested only at a narrow gap. Relaxed HSE06 takes HSE06's."]}, {"hop": "the vacancy moves", "saddles_on_the_way": 1, "film's_change": {"furthest_move": "O by 1.52 Å", "move_over_0.5_Å": "3 O and 2 Zn", "bonds_broken": "2 Zn–O", "bonds_made": "1 In–O and 2 Zn–O"}, "saddle": {"its_unstable_mode_moves_most": "Zn", "moving_O's_metals": "Zn at 1.88 Å (4 O), Zn at 1.93 Å (4 O), In at 2.11 Å (5 O)", "atoms_within_3.5_Å_of_the_moving_O_xyz": "O 0.00 0.00 0.00; Zn 0.70 -0.82 1.54; Zn -1.72 0.86 0.18; In -0.27 -0.60 -2.00; O -2.10 0.35 -1.75; O -1.04 2.62 0.86; Zn 2.57 1.52 -0.12; O -0.67 -2.56 -1.44; O -0.19 0.21 3.01; Zn 0.09 2.00 2.36; O 1.61 -0.05 -2.76; O 1.40 2.63 -1.22; O 2.56 -1.52 1.55; O 2.10 2.07 1.80", "imaginary_wavenumber_cm⁻¹": 76}, "end": {"metals_about_the_emptied_site": "InZn3"}, "end_over_the_start_eV": {"r²SCAN": 0.15, "HSE06": 0.19, "DD-PBE0": 0.2, "HISS": 0.23}, "barrier_eV": {"r²SCAN": 0.33, "HSE06": 0.33, "DD-PBE0": 0.33, "HISS": 0.34, "HSE06, relaxed": 0.34}, "barrier's_range_across_methods": {"eV": 0.01, "percent_of_their_mean": 3}, "zero-point_change_eV": -0.01, "rates": {"100 °C": {"prefactor_THz": 5.7, "log10_of_the_rate_per_second": {"r²SCAN": 8.3, "HSE06": 8.3, "DD-PBE0": 8.2, "HISS": 8.2, "HSE06, relaxed": 8.2}, "range_in_decades": 0.1}, "250 °C": {"prefactor_THz": 5.7, "log10_of_the_rate_per_second": {"r²SCAN": 9.6, "HSE06": 9.6, "DD-PBE0": 9.5, "HISS": 9.5, "HSE06, relaxed": 9.5}, "range_in_decades": 0.1}, "400 °C": {"prefactor_THz": 5.8, "log10_of_the_rate_per_second": {"r²SCAN": 10.3, "HSE06": 10.3, "DD-PBE0": 10.3, "HISS": 10.2, "HSE06, relaxed": 10.2}, "range_in_decades": 0.1}}, "notes": ["At the end, relaxing in HSE06 led to another structure, with a move of 0.6 Å, so that has no value."]}]}, {"charge": "0", "start": {"vacant_O_site_in_the_perfect_film": {"its_metals_(and_how_many_O_each_has)": "Zn at 2.05 Å (5 O), In at 2.12 Å (6 O), In at 2.14 Å (5 O), In at 2.38 Å (5 O)", "Bader_charge_e": -1.28, "electron's_potential_energy_over_the_mean_at_O_eV": 0.29}, "trapped_electrons": {"of_the_highest_filled_level": "In with 5 O has 16% (and gains 0.52 e), In with 4 O has 15% (and gains 0.49 e)", "closest_of_those_metals": "In–In at 3.09 Å, against 3.68 in the perfect film"}}, "search": "14 relaxations at neighbouring places, 12 NEBs and 12 saddles", "ionising": "It can give electrons to the conduction band. In r²SCAN the lowest such way found has its top 0.00 eV over the start. That is only an upper bound, and has no rate, since the band lies well over its true edge at this k-point.", "hops": "None with a converged saddle and its electrons trapped all the way was found within about 3.5 eV, which doesn't show that there is none."}], "note_on_the_runs": "A run of rough relaxations has up to four, with the time of all and the steps of the longest.", "run_times": ["rough r²SCAN relaxations of a search, in our DFT code, 11 runs (167 atoms): 84 to 420 s each on 8 vCPUs (AMD EPYC).", "rough r²SCAN bands, with their saddles and descents, in our DFT code, 56 runs (167 atoms): 97 to 1,615 s each on 8 vCPUs (AMD EPYC, Intel Xeon).", "r²SCAN saddle search and single point, in our DFT code, 3 runs (167 atoms): 250 to 274 s each on 8 vCPUs (AMD EPYC).", "single points in HSE06, DD-PBE0, HISS, with the search for lower states, in our DFT code, 6 runs (167 atoms): 41 to 50 s each on one H200.", "HSE06 saddle search and single point, in our DFT code, 3 runs (167 atoms): 31 to 33 s each on one H200.", "r²SCAN relaxation and single point, in our DFT code, 4 runs (167 atoms): 200 to 282 s each on 8 vCPUs (AMD EPYC).", "HSE06 relaxation and single point, in our DFT code, 3 runs (167 atoms): 21 to 30 s each on one H200.", "the whole cell's rough r²SCAN force constants, by finite differences, in our DFT code, 4 runs (167 atoms): 158 to 236 s each on one H200.", "the whole cell's rough r²SCAN force constants, by finite differences, in our DFT code (167 atoms): 182 s on one H100.", "single points in r²SCAN, HSE06, DD-PBE0, HISS, with the search for lower states, in our DFT code, 2 runs (167 atoms): 46 to 59 s each on one H100."]}